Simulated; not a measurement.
{"property": "local vibrational modes of a defect", "host": "polar orthorhombic HfO₂", "formula": "HfO2", "defect": "C on a site of O paired with Ta on a site of Hf", "symbol": "C_O–Ta_Hf", "charge": "-1", "space_group_of_the_host": "Pca2_1", "series": ["Local modes of C on a site of O paired with another defect, in polar orthorhombic HfO₂", "Local modes of C_O–Ta_Hf in polar orthorhombic HfO₂, by charge", "Local modes of C_O–Ta_Hf(-1) across hosts"], "method": "Every value is calculated by DFT, and not measured, in the plane-wave PAW program VASP 6.6.1, and is in the meta-GGA r²SCAN unless it's under another method's name. The cell has 96 sites, on the lattice of r²SCAN in our DFT code, with one mean-value k-point, a cutoff of 500 eV and the PAW files C_GW_new, Hf_sv_GW, O_GW_new and Ta_sv_GW. Its charge has a uniform background, and its forces no correction for that. Each run began with a rough one in PBEsol, from neutral atoms, whose mismatch in charge can set off a BRMIX warning there. The form and spin that it starts from were the lowest at this charge in HSE06, in a search of many sites, shapes and spins in our DFT code, on an earlier build, in which this charge is stable for some Fermi levels. That leaves out states whose carrier spreads into the host's bands. Such a search misses a lower form in about 4% of cases. r²SCAN relaxed that start, and moved the light atom (C#1) by ±0.02 Å along three axes. The other force constants began as the perfect supercell's in r²SCAN, with guessed springs for new bonds. Those that a local mode needs were then calculated, by further moves along it, until at least 95% of it lay along calculated moves. That analysis is by our own code. To compare methods, the screened hybrid HSE06 and the GGAs PBEsol and RPBE were each set to relax the defect in that cell, and to move it there along the highest of those modes, up to three (only the highest of a degenerate set), allowing for a small change in their shape. All keep that one lattice. Each method's own would change its values. There is no dispersion term, spin–orbit coupling, temperature or zero-point expansion of the lattice.", "lab_check": "For modes of heavier atoms, r²SCAN passed a check against 45 measured lines in semiconductors, with none in an oxide. It found no mode for one. Its harmonic values of the rest were 2.0% off on average and 9% at worst, and its changes between defects in one host were 8% off, with the right sign in 269 of the 270 that were over 3%. HSE06 was about 2% off, and PBEsol and RPBE 3 to 4% too low. Over both H and heavier atoms, 45 isotope shifts were 4.6% off. Most of the measured lines were read in abstracts, reviews and tables, and no mode in a gap of the host's bands was among them.", "known_error": "In 95 defects in oxides, nitrides and other crystals with wide gaps, a cell of about twice this size changed local modes by 0.5% on average and 2.6% at most, but for one that relaxed otherwise. A 2×2×2 k-mesh changed those of about 120 defects by 0.2% on average and 3% at most. Harder PAW files at 950 eV changed 115 defects' modes by 0.5% on average and 7% at most. Moving every atom changed three defects' by at most 0.2%. A mode near a band's edge can count as local in one cell and not in another, and one can be missed if it's weakly localised, above all in a gap, or if it lies mostly on a displaced neighbour. Under 1,000 cm⁻¹ HSE06's values, which come from its forces, are now and then rough. ", "definitions": "A local mode here lies outside the perfect crystal's phonon bands (over 1% above their top, or in a gap and 2.5% clear of them), and has at least 30% of its kinetic energy on the light atoms and their neighbours. The defect's other atoms may have modes of their own, which are given apart, and only where they were calculated and lie over 2% above the bands. The point group is that of the atoms within about 3 Å of the defect, to 0.05 Å. Modes that it makes degenerate are given as one, at their mean, since the cell's shape and its k-points can split them, and can lower the point group too. Wavenumbers are harmonic unless they're called anharmonic, and are for each element's commonest isotope. Whether a mode shows in infrared absorption or Raman scattering isn't calculated. A light atom's force constants and own wavenumbers are with every other atom held, along its three principal axes, and aren't lines of a spectrum. Its quartiles are those of the wavenumbers among which its kinetic energy along that axis is shared once all atoms move. Inside the host's bands these are rough, since they rest mostly on the perfect crystal's force constants, and are no sharp lines. A small v is a vacancy.", "structure_in_r²SCAN": {"shape": "One C lies on a 4-fold site of O, with 1 Ta at 1.93 Å, 3 Hf at 2.16 to 2.20 Å and 6 O at 2.60 to 2.79 Å. One Ta lies on a 7-fold site of Hf, with 1 C at 1.93 Å and 6 O at 2.00 to 2.29 Å. Those two atoms are 1.93 Å apart.", "point_group": "C1", "atoms_Å": {"C#1": "0.000 0.000 0.000", "Ta#2": "-1.300 -0.812 -1.174", "Hf#3": "-1.015 1.409 1.278", "Hf#4": "1.198 1.381 -1.221", "Hf#5": "1.574 -0.865 1.277", "O#6": "0.172 0.073 -2.592", "O#7": "0.202 0.077 2.628", "O#8": "0.704 2.484 0.567", "O#9": "-2.649 0.423 0.013"}, "largest_force_left_eV/Å": 0.005}, "electrons_in_r²SCAN": {"net_spin_μB": 0, "least_gap_within_one_spin_at_the_k_point_eV": 3.31, "energies_of_other_net_spins_above_it_unrelaxed_eV": {"2 μB": 3.01}}, "top_of_the_host's_phonon_bands_in_r²SCAN": "786 cm⁻¹, from the force constants of a perfect cell of 144 sites. Those lack the long-range field of the longest longitudinal optical waves, which may lie higher, or in a gap. Without that field a gap among the optical bands can also close, and a mode in it then isn't listed.", "local_modes": [{"r²SCAN_wavenumber_cm⁻¹": 945, "degeneracy": 1, "lies": "20% above the host's phonon bands", "motion": "It mainly stretches Ta#2–C#1.", "shares_of_its_kinetic_energy": {"C#1": 0.87}, "moves_for_a_longest_of_1": {"C#1": "0.66 0.37 0.65", "O#6": "0.06 0.02 -0.08", "O#7": "0.02 -0.01 -0.09", "O#8": "-0.04 -0.11 -0.02", "O#9": "-0.06 0.04 0.04"}, "changes_of_bonds_with_those_moves": {"C#1–Ta#2": 1.03, "C#1–Hf#3": -0.32, "C#1–Hf#4": -0.23, "C#1–Hf#5": -0.71, "C#1–O#6": 0.69, "C#1–O#7": -0.8, "C#1–O#8": -0.78, "C#1–O#9": 0.66}, "isotopes_in_r²SCAN": [{"change": "¹³C in place of ¹²C at C#1", "wavenumber_cm⁻¹": 913, "shift_cm⁻¹": -32.0}], "by_method_cm⁻¹": {"r²SCAN": 945, "HSE06": 956, "PBEsol": 916, "RPBE": 934, "r²SCAN on a shifted 2×2×2 k-mesh": 945}, "methods'_range_as_%_of_their_mean": 4.2}], "light_atoms_in_r²SCAN": [{"atom": "C#1", "neighbours_Å": {"Ta#2": 1.931, "Hf#3": 2.156, "Hf#4": 2.199, "Hf#5": 2.203, "O#6": 2.599, "O#7": 2.637, "O#8": 2.643, "O#9": 2.683}, "principal_axes": [{"axis": "-0.66 -0.36 -0.66", "force_constant_eV/Å²": 35.7, "own_wavenumber_cm⁻¹": 899, "quartiles_cm⁻¹": [950, 950, 950]}, {"axis": "-0.69 -0.05 0.72", "force_constant_eV/Å²": 19.3, "own_wavenumber_cm⁻¹": 662, "quartiles_cm⁻¹": [580, 730, 750]}, {"axis": "0.29 -0.93 0.22", "force_constant_eV/Å²": 16.2, "own_wavenumber_cm⁻¹": 605, "quartiles_cm⁻¹": [510, 610, 700]}]}], "bonds_by_method_Å": {"C#1–Ta#2": {"r²SCAN": 1.931, "HSE06": 1.921, "PBEsol": 1.943, "RPBE": 1.94, "r²SCAN on a shifted 2×2×2 k-mesh": 1.93}}, "host_crystal": {"primitive_cell_Å": ["0.0000 5.0301 0.0000", "0.0000 0.0000 5.0588", "5.2461 0.0000 0.0000"], "supercell_matrices": {"96 sites": [[0, 0, 2], [1, 2, 0], [-2, 0, 1]]}}, "run_times": ["r²SCAN relaxation, force constants and local modes, in VASP, in the small cell (96 atoms): 4,099 s on 16 vCPUs (AMD EPYC).", "HSE06 relaxation and displacements, in VASP, in the small cell (96 atoms): 4,237 s on 32 vCPUs (AMD EPYC).", "PBEsol relaxation and displacements, in VASP, in the small cell (96 atoms): 747 s on 16 vCPUs (AMD EPYC).", "RPBE relaxation and displacements, in VASP, in the small cell (96 atoms): 795 s on 16 vCPUs (AMD EPYC).", "r²SCAN relaxation and displacements, in VASP, in the small cell, on a 2×2×2 k-mesh (96 atoms): 1,051 s on 32 vCPUs (AMD EPYC).", "r²SCAN single point at another spin, in VASP, in the small cell (96 atoms): 253 s on 32 vCPUs (AMD EPYC)."]}